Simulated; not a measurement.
{"material": "Pm-3n Mo₃Ge(111) on P-3m1 Pr₂O₂Se(0001)", "family": "metals on semiconductors and insulators", "design": {"substrate": "Pr2O2Se", "film": "Mo3Ge", "fit": 1}, "method": "One abrupt interface between two stoichiometric slabs in vacuum, at 0 K, with the film strained to the substrate. Indices are on the axes of each space group's standard setting. Each crystal was relaxed beforehand in r²SCAN+rVV10 in VASP. The learned potential PET-MAD ranked its faces and endings, and with D3 chose the arrangement, and but for magnetic metals and some other magnets set the film's thinning and inner displacements and each slab's far face, which DFT holds as they are. r²SCAN+rVV10 in our DFT code (PAW, 480 eV, dipole correction) relaxed up to 6 Å on each side of the interface, and the same atoms of each slab alone, for up to three pairs of endings. The values are those of the pair with the highest work of separation less the cost of its two cuts, which is the potential's less what the bare slabs gain in DFT. Band edges are those of the unstrained bulk crystals in HSE06, plus any spin–orbit shift from r²SCAN in VASP, lined up by the atoms' potentials in each slab's middle, and followed to the interface along any field there.", "check_against_measurements": {"summary": "The barriers were compared with published measurements on 249 pairs, whatever face was measured and with a pair's two barriers related by its measured gap, and were 0.45 eV off for electrons and 0.53 for holes (root mean square), with the largest misses on wide gaps. Their differences between two substrates under one metal beat predicting none, though for electrons only narrowly without the gaps of over 5 eV, but those between two metals on one substrate didn't: they were 0.44 eV off against 0.38, though 70% of those measured at 0.2 eV or more had the right sign. The works were compared with those of 62 pairs, mostly from liquid drops on ceramics or glass and then raised by 28% (the median by which the solid metals' calculated surface energies exceed their liquids' measured surface tensions), and were 0.76 J/m² too high on average, most of all on nitrides, SiC and diamond, and their differences were worse than predicting none (1.04 against 0.54 J/m²). The dipole is unchecked. Where two metals' barriers were calculated to differ by 0.65 eV or more, the measured difference was typically a third of that, so a ranking of metals is the calculation's, and may not hold in real contacts. The 25 electron barriers that were calculated at 0.6 eV or less, with 1.5 eV or more for holes, were 0.5 eV too low on average. About a fifth of the library was added after this comparison: most of its magnets, ordered alloys and semimetals, every crystal of over 24 atoms, and those with Pr, Nd or a noble gas. Eleven electron barriers with those metals, seven of them Cr's, were then 0.77 eV off, or 0.43 without Cr on BN, which was 2.2 eV too low. Three more were stopped unfinished.", "properties": {"electron barrier": {"bar": "missed, with an error in a change of substrate of 0.63 eV, against a bar of 0.40 and 1.31 for predicting no change", "least_change_taken_as_resolved": "0.65 eV"}, "hole barrier": {"bar": "missed, with an error in a change of substrate of 0.80 eV, against a bar of 0.40 and 1.71 for predicting no change", "least_change_taken_as_resolved": "0.8 eV"}}, "failed": {"a barrier's change between two metals on one substrate": "an error of 0.44 eV, against a bar of 0.40 and 0.38 for predicting no change", "work of separation": "an error in a change of 1.04 J/m², against a bar of 0.45 and 0.54 for predicting no change"}}, "known_limit": "Against measurements of liquid metals on crystals with a gap, this method's works of separation did worse than predicting no change. They are those of ideal, clean faces, and can be many times the measured ones, above all on diamond, SiC and nitrides.", "warnings": ["The 4f electrons of Pr are held in the core, as for a trivalent atom, by pslibrary's PAW files with an added f projector that was set by agreement with VASP.", "In real Pr₂O₂Se, 4f levels can lie inside this gap, which may then be narrower, and neither code has them.", "Nothing tests how far the two crystals would react in time, or whether this interface could be grown. Other faces, endings or oxygen contents can give very different values."], "substrate": {"formula": "Pr2O2Se", "space_group": "P-3m1", "lattice_lengths_A": [4.028, 4.028, 7.082], "face": "(0001)", "cells_in_the_ending": 1, "outer_planes_before_relaxing": "O, Pr at 0.6 Å, Se at 2.7 Å", "on_the_relaxed_bare_face": "each element's outermost atom lies at a depth of 0.0 Å for O, 0.6 Å for Pr and 2.6 Å for Se", "hse06_gap_eV": 3.0, "r2scan_rvv10_gap_without_spin_orbit_coupling_eV": 2.47, "spin_orbit_coupling_included": true, "bare_ionisation_energy_eV": 4.86, "bare_electron_affinity_eV": 1.85}, "film": {"formula": "Mo3Ge", "space_group": "Pm-3n", "lattice_lengths_A": [4.932, 4.932, 4.932], "face": "(111)", "cells_in_the_ending": 1, "outer_planes_before_relaxing": "Mo₃, Ge at 0.7 Å, Mo₃ at 1.4 Å, Ge at 2.1 Å", "on_the_relaxed_bare_face": "each element's outermost atom lies at a depth of 0.0 Å for Mo and 0.5 Å for Ge", "note": "The lattice lengths are the unstrained crystal's, and the bare levels the strained film's.", "bare_work_function_eV": 4.03}, "fit": "1 cell of Mo₃Ge(111) on 3 of Pr₂O₂Se(0001), with [10-1] along [1-100], in 42.2 Å² and 81 atoms; the film is strained by +0.0% and +0.0% in the plane and +0.1% along its normal", "values": {"electron_barrier_eV": 0.98, "hole_barrier_eV": 2.02, "work_of_separation_J_per_m2": 2.96, "shortest_distance_across_A": 2.01, "interface_dipole_eV": 1.2}, "standard_errors": {}, "definitions": {"electron_barrier_eV": "The substrate's conduction edge less the Fermi level.", "hole_barrier_eV": "The Fermi level less the substrate's valence edge.", "work_of_separation_J_per_m2": "The energy to part the interface into two relaxed slabs, with the film still strained.", "shortest_distance_across_A": "The shortest distance between an atom of the substrate and one of the film.", "interface_dipole_eV": "How far joining raises the film's levels against the substrate's, from where a common vacuum level puts them."}, "search": ["the learned potential PET-MAD, with D3's dispersion, relaxed 32 placings of 2 pairs of endings, and has a work of separation of 2.77 J/m² for this one", "Pr₂O₂Se ends, before relaxing and in one cell of its face, in O, Pr at 0.6 Å, Se at 2.7 Å", "Mo₃Ge ends, before relaxing and in one cell of its face, in Mo₃, Ge at 0.7 Å, Mo₃ at 1.4 Å, Ge at 2.1 Å", "the potential has no spin, and was given La in place of Pr"], "other_endings": ["in the same DFT with Mo₃Ge ending in Ge, Mo₃ at 0.7 Å, Ge at 1.4 Å, Mo₃ at 2.1 Å, which ranks 0.41 J/m² behind: electron barrier 1.04 eV, hole barrier 1.96 eV, dipole +1.55 eV and work of separation 2.58 J/m², with a bare work function of 4.44 eV for Mo₃Ge and Mo–O nearest across (its joined cell's furthest atom, of Ge, moved 0.29 Å)"], "bonding": "shortest distance across 2.01 Å (Mo–O, the film's atom first); contacts within 1.17 times their covalent radii and 0.7 Å of both atoms' shortest: Mo–O 7.1 per nm² at 2.01 Å, Ge–Pr 2.4 per nm² at 3.15 Å, Mo–Pr 7.1 per nm² at 3.73–3.74 Å", "structure": {"cell_A": [[0.0, 6.977, 0.0], [-6.043, -3.489, 0.0], [0.0, 0.0, 48.0]], "symbols": "O Pr Se Pr O O Pr Se Pr O O Pr Se Pr O O Pr Se Pr O O Pr Se Pr O O Pr Se Pr O O Pr Se Pr O O Pr Se Pr O O Pr Se Pr O Ge Mo Mo Mo Ge Mo Mo Mo Ge Mo Mo Mo Ge Mo Mo Mo Ge Mo Mo Mo Ge Mo Mo Mo Ge Mo Mo Mo Ge Mo Mo Mo Ge Mo Mo Mo", "substrate_atoms": 45, "positions_from_the_learned_potential_A": [[-4.03, 2.32, 7.33], [-2.02, 1.16, 7.89], [-4.03, 0.0, 9.98], [-4.03, 2.33, 12.07], [-2.01, 1.16, 12.69], [-4.03, 2.33, 14.46], [-2.01, 1.16, 15.08], [-4.03, 0.0, 17.12], [-4.03, 2.33, 19.15], [-2.01, 1.16, 19.77], [-4.03, 2.33, 21.55], [-2.02, 1.16, 22.16], [-4.11, 0.09, 24.29], [-4.03, 2.32, 26.72], [-1.98, 1.1, 26.94], [-0.0, 2.32, 7.33], [-4.03, -2.33, 7.89], [-0.0, 0.0, 9.98], [-0.0, 2.33, 12.07], [-4.03, -2.33, 12.69], [-0.0, 2.33, 14.46], [-4.03, -2.33, 15.08], [0.0, 0.0, 17.12], [-0.0, 2.33, 19.15], [-4.03, -2.33, 19.77], [-0.0, 2.33, 21.55], [-4.03, -2.32, 22.16], [-5.93, 3.51, 24.28], [-6.04, -1.16, 26.36], [-3.98, -2.26, 26.94], [-2.02, 5.81, 7.33], [-0.0, 4.65, 7.89], [-2.02, 3.49, 9.98], [-2.01, 5.81, 12.07], [-0.0, 4.65, 12.69], [-2.01, 5.81, 14.46], [-0.0, 4.65, 15.08], [-2.01, 3.49, 17.12], [-2.01, 5.81, 19.15], [-0.0, 4.65, 19.77], [-2.01, 5.81, 21.55], [-0.01, 4.65, 22.16], [-2.06, 3.38, 24.28], [-2.02, 5.81, 25.98], [-0.08, 4.65, 26.94], [-4.04, 2.32, 40.67], [-1.41, 1.41, 39.95], [-0.09, 3.98, 39.95], [-4.56, -1.92, 39.95], [-2.02, 5.81, 39.39], [-2.47, 3.15, 38.71], [-4.1, 0.55, 38.71], [-5.54, 3.26, 38.71], [-0.01, 2.32, 37.86], [-3.52, -2.03, 37.25], [-2.02, 0.56, 37.25], [-0.52, 4.94, 37.25], [-4.04, 2.32, 36.57], [-4.52, -0.29, 35.84], [-0.02, 0.56, 35.84], [-1.53, 3.21, 35.84], [-2.02, -1.17, 35.13], [-5.55, 1.45, 34.41], [-4.04, 4.07, 34.41], [-2.52, 1.45, 34.42], [-0.0, 2.32, 33.73], [-0.5, -0.27, 33.0], [-2.01, 4.05, 33.0], [-3.55, -0.29, 33.0], [-4.03, 2.32, 32.28], [-1.52, 1.47, 31.58], [-6.03, 0.57, 31.58], [-4.55, -2.05, 31.58], [-2.02, -1.16, 30.99], [-2.58, 3.27, 30.14], [-3.94, 0.6, 30.14], [-5.57, 3.11, 30.14], [-0.0, 2.33, 29.52], [-3.51, -1.82, 28.84], [-1.84, 0.46, 28.84], [-0.71, 4.84, 28.84]], "relaxed_positions_A": [[-4.03, 2.32, 7.33], [-2.02, 1.16, 7.89], [-4.03, 0.0, 9.98], [-4.03, 2.33, 12.07], [-2.01, 1.16, 12.69], [-4.03, 2.33, 14.46], [-2.01, 1.16, 15.08], [-4.03, 0.0, 17.12], [-4.03, 2.33, 19.15], [-2.01, 1.16, 19.77], [-4.03, 2.33, 21.55], [-2.01, 1.16, 22.16], [-4.09, 0.08, 24.21], [-4.03, 2.33, 26.69], [-1.96, 1.11, 26.81], [-0.0, 2.32, 7.33], [-4.03, -2.33, 7.89], [-0.0, 0.0, 9.98], [0.0, 2.33, 12.07], [-4.03, -2.33, 12.69], [0.0, 2.33, 14.46], [-4.03, -2.33, 15.08], [0.0, 0.0, 17.12], [0.0, 2.33, 19.15], [-4.03, -2.33, 19.77], [0.0, 2.33, 21.55], [-4.03, -2.32, 22.16], [-5.94, 3.5, 24.21], [-6.04, -1.16, 26.26], [-4.01, -2.26, 26.81], [-2.02, 5.81, 7.33], [-0.0, 4.65, 7.89], [-2.02, 3.49, 9.98], [-2.01, 5.81, 12.07], [0.0, 4.65, 12.69], [-2.01, 5.81, 14.46], [0.0, 4.65, 15.08], [-2.01, 3.49, 17.12], [-2.01, 5.81, 19.15], [0.0, 4.65, 19.77], [-2.01, 5.81, 21.55], [-0.0, 4.65, 22.16], [-2.05, 3.4, 24.21], [-2.01, 5.81, 25.9], [-0.07, 4.63, 26.81], [-4.04, 2.33, 40.58], [-1.41, 1.41, 39.85], [-0.09, 3.98, 39.85], [-4.56, -1.92, 39.86], [-2.02, 5.81, 39.29], [-2.47, 3.15, 38.61], [-4.1, 0.55, 38.61], [-5.54, 3.27, 38.62], [-0.01, 2.32, 37.76], [-3.52, -2.03, 37.16], [-2.02, 0.57, 37.16], [-0.52, 4.94, 37.16], [-4.04, 2.32, 36.48], [-4.52, -0.29, 35.74], [-0.01, 0.56, 35.74], [-1.52, 3.21, 35.74], [-2.02, -1.16, 35.03], [-5.54, 1.45, 34.32], [-4.03, 4.07, 34.32], [-2.52, 1.45, 34.32], [-0.01, 2.32, 33.64], [-0.49, -0.28, 32.91], [-2.01, 4.05, 32.91], [-3.55, -0.29, 32.91], [-4.03, 2.32, 32.16], [-1.51, 1.49, 31.49], [-6.02, 0.56, 31.5], [-4.57, -2.05, 31.49], [-2.02, -1.16, 30.91], [-2.61, 3.27, 30.01], [-3.93, 0.62, 30.01], [-5.56, 3.09, 30.01], [-0.0, 2.32, 29.41], [-3.5, -1.82, 28.71], [-1.85, 0.45, 28.71], [-0.7, 4.86, 28.71]], "largest_force_eV_per_A": 0.01}, "run_times": ["structure search with the learned potential PET-MAD and D3 (81 atoms): 220 s on 16 vCPUs (AMD EPYC).", "r²SCAN+rVV10 potentials and edges of a bulk crystal in our DFT code (5 atoms): 7 s on 16 vCPUs (AMD EPYC).", "HSE06 band edges of a bulk crystal in our DFT code (5 atoms): 22 s on 16 vCPUs (AMD EPYC).", "r²SCAN+rVV10 relaxation of a slab in our DFT code, 5 runs (36 to 81 atoms): 56 to 616 s each on 16 vCPUs (AMD EPYC).", "r²SCAN+rVV10 single point of a slab in our DFT code, 5 runs (36 to 81 atoms): 41 to 250 s each on 16 vCPUs (AMD EPYC)."]}